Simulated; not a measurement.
{"property": "how strain changes a point defect's energies", "host": "wurtzite GaN", "formula": "GaN", "defect": "an interstitial N", "symbol": "N_i", "method": "Plane-wave PAW DFT, in a supercell of 300 sites with one k-point at Γ, Gaussian smearing of 0.01 eV and no symmetry, at 0 K and without vibrations, dispersion or spin–orbit coupling. Each charge starts from its own lowest site, structure and spin, which a search of many sites, rebonded shapes and random moves had found in r²SCAN and HSE06, without strain and with an older build. HSE06 relaxed the atoms to 0.005 eV/Å without strain, and to 0.01 at each strain of the series. DD-r²SCAN and r²SCAN each moved the atoms again, without strain. Each method has its own lattice and elastic constants, and its cutoff's middle is 510 eV in HSE06, 570 eV in DD-r²SCAN and 570 eV in r²SCAN. DD-r²SCAN is a dielectric-dependent global hybrid on r²SCAN, whose 18.4% of exact exchange is the inverse of r²SCAN's optical permittivity. G₀W₀ gives only the slope of the host's gap, on r²SCAN's orbitals and lattice and among 6×6×2 k-points, and warned that its gap or screening isn't converged. Each relaxed cell was searched for lower electronic states, with an open shell's net spin held. A strained one starts from the unstrained structure and magnetic order, so another form may come lower under strain. Dipoles come from the stress less the perfect supercell's, averaged over the defect's own symmetry. Charged formation energies have Kumagai and Oba's correction, with r²SCAN's static permittivity and its slope in the strain. Their dipoles take the band edge's own slope, in place of the program's estimated offset.", "known_error": "Against measurements, and as a share of their mean size, HSE06 missed the volumes of 12 dopants in Si, Ge, GaAs and diamond by 20% on average, the pressure shifts of 16 levels in Si, Ge, GaAs and InP by 19%, and the traceless dipoles of 6 defects in Si and diamond by 26%, with every clear sign right. Most of those levels' shifts are largely the band's own. No other host was checked, and so no oxide or nitride.", "definitions": "Strain and stress are positive in tension. The conventional cell's a lies along x and its b in the plane of x and y, and tensors are listed as xx, yy, zz, yz, xz and xy. The elastic dipole is minus the formation energy's slope in the strain, with the atoms' chemical potentials fixed. The relaxation volume is that energy's slope in the pressure, where 1 Å³ is 6.24 meV/GPa. It's the crystal's change of volume at a fixed number of sites. An atom's listed neighbours are only its nearest, and may leave out bonds that are over about a tenth longer. A charged defect's values depend on where its electrons go, and have the Fermi level tied to the valence band's top unless they name the conduction band. Where a strain splits either edge, dipoles and slopes take its mean, while the series takes the highest valence state and the lowest conduction one. Under biaxial strain the crystal is a film on the named plane with a free face, and under uniaxial stress a bar along the named direction with free sides, both by linear elasticity. Slopes are for the printed orientation under each equivalent plane or direction. The series takes at each sign the one that lowers the energy most, as if the defect could turn. Each charge is oriented and turned by itself, so the difference of two charges' printed slopes needn't be a level's. The values hold only for the printed form and its copies under the host's symmetry. Any form on an unlike site or along an unlike bond (basal instead of along c, or the reverse) wasn't strained, though it can lie close in energy and have slopes of the other sign.", "notes": ["By the search it can also take the charge +2 and +3, at which it wasn't strained."], "host_crystal": {"space_group": "P6_3mc", "a_b_c_Å": {"HSE06": [3.185, 3.185, 5.178], "DD-r²SCAN": [3.171, 3.171, 5.157], "r²SCAN": [3.184, 3.184, 5.184]}, "volume_per_atom_Å3": {"HSE06": 11.37, "DD-r²SCAN": 11.23, "r²SCAN": 11.38}, "bulk_modulus_GPa": {"HSE06": 199, "DD-r²SCAN": 209, "r²SCAN": 196}, "elastic_constants_in_HSE06_GPa": {"C11": 368, "C12": 134, "C13": 96, "C33": 402, "C44": 101, "C66": 117}, "band_gap_eV": {"HSE06": 3.22, "DD-r²SCAN": 3.81, "r²SCAN": 2.37}, "gap_under_pressure_meV_per_GPa": {"HSE06": 38.6, "DD-r²SCAN": 37.6, "r²SCAN": 35.7, "G₀W₀": 46.2}, "dipole_to_add_per_unit_charge_for_the_conduction_band_in_HSE06_eV": [5.9, 5.9, 11.2, 0.0, 0.0, 0.0]}, "states": [{"charge": 1, "net_spin_μB": 2, "structure_in_HSE06": {"point_group_within_0.04_Å": "m", "in_words": "One N has 1 N at 1.25 Å and 2 Ga at 1.96 Å, and lies 0.63 Å from a site of N, which in the perfect crystal has 4 neighbours at a mean 1.95 Å. One N has 1 N at 1.25 Å and 2 Ga at 1.96 to 1.97 Å, and lies 0.62 Å from a site of N, which in the perfect crystal has 4 neighbours at a mean 1.95 Å. The host's other largest moves are Ga by 0.35 Å, Ga by 0.33 Å, Ga by 0.33 Å and Ga by 0.31 Å. The largest moments, in μB, are 0.73 on N and 0.72 on N.", "nearest_atoms_Å": ["N -0.45 0.26 0.36", "N 0.45 -0.26 -0.36", "Ga -0.05 2.13 0.79", "Ga 1.88 -1.08 0.69", "Ga -1.86 -1.02 0.79", "Ga 0.08 -0.05 -2.28"]}, "Bader_charges_and_volumes_in_HSE06": "N -0.69 e and 10.6 Å³; N -0.67 e and 10.7 Å³; the perfect host's Ga +1.69 e and 9.1 Å³; the perfect host's N -1.69 e and 13.7 Å³", "elastic_dipole_eV": {"HSE06": [19.0, 15.6, 13.6, 1.6, -2.8, -3.0], "DD-r²SCAN": [19.6, 16.1, 14.0, 1.6, -2.9, -3.1], "r²SCAN": [19.1, 15.6, 13.4, 1.6, -2.8, -3.0]}, "relaxation_volume_Å3": {"HSE06": 12.9, "DD-r²SCAN": 12.7, "r²SCAN": 13.1}, "relaxation_volume_with_the_Fermi_level_at_the_conduction_band_Å3": {"HSE06": 19.1, "DD-r²SCAN": 18.7, "r²SCAN": 18.8}, "slopes_of_the_formation_energy": {"meV_per_%_of_biaxial_strain": {"(0 0 1)": {"HSE06": -281, "DD-r²SCAN": -289, "r²SCAN": -285}}, "meV_per_%_of_strain_under_uniaxial_stress": {"[1 0 0], [0 1 0]": {"HSE06": -118, "DD-r²SCAN": -121, "r²SCAN": -119}, "[1 1 0]": {"HSE06": -50, "DD-r²SCAN": -50, "r²SCAN": -50}}}}, {"charge": 0, "net_spin_μB": 1, "structure_in_HSE06": {"point_group_within_0.04_Å": "m", "in_words": "One N has 1 N at 1.34 Å and 2 Ga at 1.89 Å, and lies 0.75 Å from a site of N, which in the perfect crystal has 4 neighbours at a mean 1.95 Å. One N has 1 N at 1.34 Å and 2 Ga at 1.88 to 1.90 Å, and lies 0.62 Å from a site of N, which in the perfect crystal has 4 neighbours at a mean 1.95 Å. The host's other largest moves are Ga by 0.31 Å. The largest moments, in μB, are 0.53 on N and 0.20 on N.", "nearest_atoms_Å": ["N -0.40 0.23 0.48", "N 0.40 -0.23 -0.48", "Ga 1.80 -1.04 0.48", "Ga -0.14 2.10 0.61", "Ga -1.89 -0.93 0.61", "Ga 0.00 0.00 -2.32"]}, "Bader_charges_and_volumes_in_HSE06": "N -1.03 e and 10.9 Å³; N -0.82 e and 10.8 Å³", "elastic_dipole_eV": {"HSE06": [19.2, 14.4, 11.3, 1.6, -2.7, -4.2], "DD-r²SCAN": [19.7, 14.8, 11.8, 1.6, -2.8, -4.2], "r²SCAN": [19.1, 14.3, 11.0, 1.5, -2.6, -4.2]}, "relaxation_volume_Å3": {"HSE06": 12.0, "DD-r²SCAN": 11.8, "r²SCAN": 12.1}, "slopes_of_the_formation_energy": {"meV_per_%_of_biaxial_strain": {"(0 0 1)": {"HSE06": -283, "DD-r²SCAN": -288, "r²SCAN": -283}}, "meV_per_%_of_strain_under_uniaxial_stress": {"[1 0 0], [0 1 0]": {"HSE06": -128, "DD-r²SCAN": -129, "r²SCAN": -127}, "[1 1 0]": {"HSE06": -33, "DD-r²SCAN": -32, "r²SCAN": -32}}}}, {"charge": -1, "net_spin_μB": 0, "structure_in_HSE06": {"point_group_within_0.1_Å": "m", "in_words": "One N has 1 N at 1.43 Å and 2 Ga at 1.84 Å, and lies 0.81 Å from a site of N, which in the perfect crystal has 4 neighbours at a mean 1.95 Å. One N has 1 N at 1.43 Å and 2 Ga at 1.81 to 1.82 Å, and lies 0.66 Å from a site of N, which in the perfect crystal has 4 neighbours at a mean 1.95 Å. The host's other largest moves are Ga by 0.31 Å.", "nearest_atoms_Å": ["N -0.43 0.25 0.52", "N 0.43 -0.25 -0.52", "Ga 0.02 -0.01 -2.27", "Ga 1.77 -1.02 0.42", "Ga -0.13 2.06 0.58", "Ga -1.85 -0.92 0.58", "Ga -0.08 0.05 2.75"]}, "Bader_charges_and_volumes_in_HSE06": "N -1.18 e and 10.8 Å³; N -1.17 e and 11.7 Å³", "elastic_dipole_eV": {"HSE06": [19.7, 13.8, 13.1, 1.4, -2.4, -5.0], "DD-r²SCAN": [20.1, 14.3, 13.6, 1.4, -2.4, -5.1], "r²SCAN": [19.3, 13.5, 13.0, 1.3, -2.3, -5.0]}, "relaxation_volume_Å3": {"HSE06": 12.5, "DD-r²SCAN": 12.3, "r²SCAN": 12.4}, "relaxation_volume_with_the_Fermi_level_at_the_conduction_band_Å3": {"HSE06": 6.3, "DD-r²SCAN": 6.2, "r²SCAN": 6.7}, "slopes_of_the_formation_energy": {"meV_per_%_of_biaxial_strain": {"(0 0 1)": {"HSE06": -272, "DD-r²SCAN": -278, "r²SCAN": -266}}, "meV_per_%_of_strain_under_uniaxial_stress": {"[1 0 0], [0 1 0]": {"HSE06": -131, "DD-r²SCAN": -132, "r²SCAN": -128}, "[1 1 0]": {"HSE06": -16, "DD-r²SCAN": -16, "r²SCAN": -13}}}}], "levels": [{"transition": "(+1/0)", "above_the_valence_band_eV": {"HSE06": 1.98, "DD-r²SCAN": 2.25, "r²SCAN": 1.46}, "growth_of_its_distance_from_the_valence_band_meV_per_GPa": {"HSE06": -6, "DD-r²SCAN": -5, "r²SCAN": -6}, "growth_of_its_distance_from_the_conduction_band_meV_per_GPa": {"HSE06": 44, "DD-r²SCAN": 43, "r²SCAN": 42}}, {"transition": "(0/-1)", "above_the_valence_band_eV": {"HSE06": 2.6, "DD-r²SCAN": 2.87, "r²SCAN": 2.04}, "growth_of_its_distance_from_the_valence_band_meV_per_GPa": {"HSE06": 3, "DD-r²SCAN": 3, "r²SCAN": 2}, "growth_of_its_distance_from_the_conduction_band_meV_per_GPa": {"HSE06": 36, "DD-r²SCAN": 35, "r²SCAN": 34}}], "agreement_of_the_methods": "Each of the defect's volumes and slopes has 3 methods. Of the 17 that aren't close to zero, they agree on every sign, and their range is a median 3% of the largest size. They agree on the order of the charges' volumes.", "series_in_HSE06": {"hydrostatic_pressure": {"volume_change_%": [-1.5, 0.0, 1.5], "pressure_GPa": [3.09, 0.0, -2.88], "band_gap_eV": [3.341, 3.225, 3.11], "charge_+1": {"change_in_formation_energy_meV": [244, 0, -236], "the_same_at_the_conduction_band_meV": [360, 0, -351], "mean_distance_from_N_to_its_1_nearest_N_Å": [1.253, 1.254, 1.255]}, "charge_0": {"change_in_formation_energy_meV": [228, 0, -221], "mean_distance_from_N_to_its_1_nearest_N_Å": [1.337, 1.339, 1.34]}, "charge_-1": {"change_in_formation_energy_meV": [236, 0, -230], "mean_distance_from_N_to_its_1_nearest_N_Å": [1.432, 1.434, 1.437]}, "(+1/0)_above_the_valence_band_eV": [1.961, 1.977, 1.992], "(0/-1)_above_the_valence_band_eV": [2.606, 2.597, 2.588]}, "biaxial_strain_on_(0 0 1)": {"strain_%": [-2.0, -1.0, 0.0, 1.0, 2.0], "stress_GPa": [-9.77, -4.71, 0.0, 4.37, 8.4], "volume_change_per_unit_strain": 1.52, "band_gap_eV": [3.321, 3.282, 3.225, 3.094, 2.944], "rise_of_the_valence_top_beyond_its_mean_slope_meV": [15, 4, 0, 62, 137], "charge_+1": {"change_in_formation_energy_meV": [576, 285, 0, -218, -421], "the_same_at_the_conduction_band_meV": [672, 342, 0, -349, -702], "mean_distance_from_N_to_its_1_nearest_N_Å": [1.252, 1.253, 1.254, 1.255, 1.256]}, "charge_0": {"change_in_formation_energy_meV": [552, 281, 0, -283, -566], "mean_distance_from_N_to_its_1_nearest_N_Å": [1.34, 1.339, 1.339, 1.339, 1.34]}, "charge_-1": {"change_in_formation_energy_meV": [515, 266, 0, -335, -681], "mean_distance_from_N_to_its_1_nearest_N_Å": [1.435, 1.434, 1.434, 1.435, 1.436]}, "(+1/0)_above_the_valence_band_eV": [1.953, 1.972, 1.977, 1.912, 1.831], "(0/-1)_above_the_valence_band_eV": [2.56, 2.583, 2.597, 2.546, 2.483]}, "uniaxial_stress_along_[1 0 0]_unless_another_is_named": {"strain_%": [-1.0, 0.0, 1.0], "stress_GPa": [-3.15, 0.0, 3.02], "volume_change_per_unit_strain": 0.52, "band_gap_eV": [3.206, 3.225, 3.166], "rise_of_the_valence_top_beyond_its_mean_slope_meV": [39, 0, 36], "charge_+1": {"direction": ["[1 1 0]", null, "[1 0 0]"], "change_in_formation_energy_meV": [87, 0, -84], "the_same_at_the_conduction_band_meV": [68, 0, -143], "mean_distance_from_N_to_its_1_nearest_N_Å": [1.253, 1.254, 1.254]}, "charge_0": {"direction": ["[1 1 0]", null, "[1 0 0]"], "change_in_formation_energy_meV": [31, 0, -136], "mean_distance_from_N_to_its_1_nearest_N_Å": [1.337, 1.339, 1.337]}, "charge_-1": {"direction": ["[1 1 0]", null, "[1 0 0]"], "change_in_formation_energy_meV": [-25, 0, -168], "mean_distance_from_N_to_its_1_nearest_N_Å": [1.432, 1.434, 1.433]}, "(+1/0)_above_the_valence_band_eV": [1.92, 1.977, 1.924], "(0/-1)_above_the_valence_band_eV": [2.542, 2.597, 2.565]}}, "run_times": ["HSE06 relaxation and search for lower states of the perfect supercell, in the DFT code (300 atoms): 44 s on one H100.", "HSE06 relaxation and search for lower states, in the DFT code, 3 runs (301 atoms): 45 to 56 s each on one H200.", "HSE06 relaxations and searches for lower states under strain of the perfect supercell, in the DFT code, 4 runs (300 atoms): 83 to 145 s each on one H200.", "HSE06 relaxations and searches for lower states under strain, in the DFT code, 2 runs (301 atoms): 252 to 323 s each on one H200.", "HSE06 relaxations and searches for lower states under strain, in the DFT code (301 atoms): 348 s on one H100.", "DD-r²SCAN relaxation and search for lower states of the perfect supercell, in the DFT code (300 atoms): 58 s on one H200.", "DD-r²SCAN relaxation and search for lower states, in the DFT code (301 atoms): 68 s on one H100.", "DD-r²SCAN relaxation and search for lower states, in the DFT code, 2 runs (301 atoms): 61 to 63 s each on one H200.", "r²SCAN relaxation and search for lower states of the perfect supercell, in the DFT code (300 atoms): 103 s on 32 vCPUs (AMD EPYC).", "r²SCAN relaxation and search for lower states, in the DFT code, 3 runs (301 atoms): 94 to 177 s each on 32 vCPUs (AMD EPYC)."]}